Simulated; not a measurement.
{"series": "Thermal ALD from Ni(CH2CHCH2)Cp and SiCl4 and then H2", "what_changes": "the film or its face", "about": "These values are gathered from the members' own records, and the series may have further members that aren't given here. A pair of members is compared in the methods that have both. The methods disagree on it if two put it in opposite orders, each by more than any stated margin, and it's otherwise too close to tell if one is within that margin. Signs are counted likewise. A percentage is null where the mean size is within the margin. Agreement between methods doesn't show that they're right.", "quantities": [{"quantity": "the lowest temperature at which the precursor by itself goes on depositing its metal, or a carbide, nitride, oxide or phosphide of it, in K", "methods_and_checks": ["Our own mean-field simulations of thermal ALD on one face of the film, every 25 °C from 50 to 650 °C, with rate constants from plane-wave DFT: rev-vdW-DF2's structures and vibrations, and each functional's single points. Doses are 10 Pa of the precursor for 2 s and 100 Pa of each co-reactant for 10 s. optB88-vdW is close kin to rev-vdW-DF2, and RPBE has no dispersion, which can give a molecule a false barrier to landing. The model has only the film's own surface and buries free carbon only where a quantity says so, so it can miss the decomposition that ends a real window. It assumes that by-products never return, so that an uphill cycle can run, that a dose of Si or B limits itself, and that just one layer of a compound film can react in a cycle, and mixes freely. It also assumes that H and a co-reactant's own species don't crowd the precursor's, though in DFT's layers they do. Many windows rest on that, so a note gives rev-vdW-DF2's value with shared crowding where it differs. Each cycle has its own list of steps, whose choice can change a carbon-bearing precursor's growth hundreds of times, and decide whether there is any. A full layer can jam, since a step's products need their whole size in it, which can give a false lack of growth. Growth can be very sensitive to those sizes: making one residue 7% smaller cut one cycle's a hundredfold, and giving fragments that differ only in H their own sizes, in place of one, moved some onsets by over 200 K, in several functionals alike. Growth counts as the film's where it's near its composition, the precursor doesn't go on depositing with its residues, and no one foreign solid stays favoured, with over one atom a nm² of its foreign elements on the face, through all the doses (in unlimited growth, the precursor's) of the last cycle, or of most of the last ones where they swing. One usually is after some dose, so a real film may be impure. Growth doesn't count as self-limited where a longer dose of the precursor, or of a co-reactant with Al or Zn, was found to raise the deposit steeply, to several layers. All four functionals put every checked deposition from a halide, a carbonyl or RuO4 too far uphill, by about half of its enthalpy's mean size, so a lack of growth, or etching, may be false even where they agree. This model missed our pass mark against published processes (70% of each outcome right, and temperatures within 50 K, better than guessing their median and 75% in order). So did an earlier version, whose cases guided its changes. It ran at its own doses, on flat faces, and is fitted to no case, but wasn't built blind to any. Growth counted, self-limited or not, at any temperature that the paper tried, unless one foreign solid stayed favoured. The figures are rev-vdW-DF2's. Its new cases are too few for a pass. Of 6 processes that grew the metal, it grew it in 3, but all of those are just old cases with one more dose. In 6 that grew an oxide or a nitride, it grew no metal, but nothing else either. For 7 precursors, its temperatures of decomposition were a mean 219 K from the published ones (42% of the absolute temperature; +162 K with its sign), or 120 K (23%; +40 K) if their carbon can become graphite, against 85 K for guessing their median. Many of the published ones are only upper bounds, and one is disputed. On the old cases, which are no test of the changes, it grew the metal in 19 of the 24 that did (RPBE in 4, and rev-vdW-DF2 in 2 if every adsorbate crowds every other), and wrongly in 3 of the 11 that didn't. It was off by 78 K (16%; +58 K) in 18 lowest reported temperatures of growth, against 47 K for guessing, and by 267 K (50%; +255 K) in 8 of decomposition, or 126 K (24%; +37 K) with graphite, against 86 K. Temperatures outside 50 to 650 °C count as those ends, and without graphite 9 of the 15 precursors didn't decompose below 650 °C. Most of the processes that grew the metal burn the ligands of Ru, Rh or Ir, and none confirms the model's growth from a chloride, or of a silicide or an aluminide. The model also missed our pass mark on published processes for Co, Cu, Ni, Pt, W and four nitrides, with no silicide or aluminide among them. They were listed beforehand, but the model was then changed after runs on closely related cycles, and a few weren't calculated. In rev-vdW-DF2 it grew the metal in 13 of 15 that did (7 if every adsorbate crowds every other, and 4 in RPBE), though two of those were only a Cu precursor's own decomposition. The count stayed at 13 until more of nitrogen's steps were added, which made it 14, but that came after these results had been seen, so the gain is no test. It grew the metal in just 2 of 12 more that had been set aside as poorer tests. It grew a conducting nitride in 2 of 10 that did, and only from 450 °C. Of 28 that gave an oxide, another nitride or nothing, it wrongly grew the conductor in 11 (4 with that crowding), and nothing in 14. With O₂ or O₃ as the only co-reactant, all 12 processes of Co, Cu, Ni and W really gave oxides, but it gave the metal in 7. It was off by a mean 122 K (23% of the absolute temperature; +89 K with its sign) in 11 lowest reported temperatures of growth, most of all on the nitrides, against 79 K for guessing their median. In 11 temperatures of decomposition, many only bounds and none on Cu or Ni, it was off by 264 K (51%; +264 K), or 135 K (26%; +84 K) with graphite, against 66 K. Those figures count as 650 °C the 2 that didn't grow below that, and the 7 that didn't decompose (1 with graphite)."], "members": [{"member": "NiSi(010)", "note": "With shared crowding, 598 K. Any metal from the precursor by itself grows at this compound face's rates, though it would soon cover the face, so such growth may be false. As the precursor lands, a ligand already lets go of much of its hold on the metal, so its binding includes that, and its first barriers aren't those of the whole molecule. Whether a search finds such a form is partly chance, and can make similar precursors' binding differ by over 2 eV. The precursor's carbon has no sink in the model's main runs, so any that stays shuts the face, and limits the growth by assumption. A lack of deposition by the precursor alone, or a window's upper end, is therefore no sign that it's stable. In the other limit, if its carbon can also become graphite with no barrier, which may be too easy, the precursor alone first goes on depositing at 175 °C in rev-vdW-DF2. Only bare C atoms and chains become graphite, so any other fragments can jam the face, and delay that by over 100 K. Near or below the simulated amounts of Ni*, DFT's layers rebuild the face or react, so their saturation is unsure, and a real face may go on reacting.", "rev-vdW-DF2": 798.0, "r²SCAN+rVV10": 873.0, "optB88-vdW": 773.0, "RPBE": 548.0}, {"member": "NiSi(111)", "note": "No temperature can be given in rev-vdW-DF2, r²SCAN+rVV10, optB88-vdW and RPBE. The precursor's carbon has no sink in the model's main runs, so any that stays shuts the face, and limits the growth by assumption. A lack of deposition by the precursor alone, or a window's upper end, is therefore no sign that it's stable. In the other limit, if its carbon can also become graphite with no barrier, which may be too easy, the precursor alone still stops up to 650 °C in rev-vdW-DF2. Other residues, or fragments that don't reach bare C, can still shut the face, so that is no sign of stability either."}, {"member": "NiSi₂(111)", "note": "No temperature can be given in RPBE. With shared crowding, 823 K. Any metal from the precursor by itself grows at this compound face's rates, though it would soon cover the face, so such growth may be false. The precursor's carbon has no sink in the model's main runs, so any that stays shuts the face, and limits the growth by assumption. A lack of deposition by the precursor alone, or a window's upper end, is therefore no sign that it's stable. In the other limit, if its carbon can also become graphite with no barrier, which may be too easy, the precursor alone first goes on depositing at 550 °C in rev-vdW-DF2. Only bare C atoms and chains become graphite, so any other fragments can jam the face, and delay that by over 100 K. Near or below the simulated amounts of Ni*, DFT's layers rebuild the face or react, so their saturation is unsure, and a real face may go on reacting.", "rev-vdW-DF2": 873.0, "r²SCAN+rVV10": 898.0, "optB88-vdW": 873.0}, {"member": "δ-Ni₂Si(100)", "note": "No temperature can be given in rev-vdW-DF2, optB88-vdW and RPBE. With shared crowding, 673 K. Any metal from the precursor by itself grows at this compound face's rates, though it would soon cover the face, so such growth may be false. As the precursor lands, a ligand already lets go of much of its hold on the metal, so its binding includes that, and its first barriers aren't those of the whole molecule. Whether a search finds such a form is partly chance, and can make similar precursors' binding differ by over 2 eV. The precursor's carbon has no sink in the model's main runs, so any that stays shuts the face, and limits the growth by assumption. A lack of deposition by the precursor alone, or a window's upper end, is therefore no sign that it's stable. In the other limit, if its carbon can also become graphite with no barrier, which may be too easy, the precursor alone first goes on depositing at 475 °C in rev-vdW-DF2. Only bare C atoms and chains become graphite, so any other fragments can jam the face, and delay that by over 100 K.", "r²SCAN+rVV10": 873.0}], "agreement": {"margin": 25.0, "all methods but RPBE": {"on_each_member's_sign": {"agree": 2, "disagree": 0}, "on_each_pair's_order": {"agree": 0, "disagree": 0, "too_close_to_tell": 1}}, "all methods": {"on_each_member's_sign": {"agree": 2, "disagree": 0}, "on_each_pair's_order": {"agree": 0, "disagree": 0, "too_close_to_tell": 1}}, "rev-vdW-DF2 against r²SCAN+rVV10": {"on_each_member's_sign": {"agree": 2, "disagree": 0}, "on_each_pair's_order": {"agree": 0, "disagree": 0, "too_close_to_tell": 1}, "mean_difference": -50.0, "mean_absolute_difference_as_percent_of_the_mean_size": 5.6, "mean_absolute_difference_in_changes_between_members_as_percent_of_their_mean_size": null}, "optB88-vdW against r²SCAN+rVV10": {"on_each_member's_sign": {"agree": 2, "disagree": 0}, "on_each_pair's_order": {"agree": 0, "disagree": 0, "too_close_to_tell": 1}, "mean_difference": -62.5, "mean_absolute_difference_as_percent_of_the_mean_size": 7.1, "mean_absolute_difference_in_changes_between_members_as_percent_of_their_mean_size": null}}}, {"quantity": "the lowest temperature at which one dose of the precursor by itself leaves a C atom a nm² in broken ligands, in K", "methods_and_checks": ["Our own mean-field simulations of thermal ALD on one face of the film, every 25 °C from 50 to 650 °C, with rate constants from plane-wave DFT: rev-vdW-DF2's structures and vibrations, and each functional's single points. Doses are 10 Pa of the precursor for 2 s and 100 Pa of each co-reactant for 10 s. optB88-vdW is close kin to rev-vdW-DF2, and RPBE has no dispersion, which can give a molecule a false barrier to landing. The model has only the film's own surface and buries free carbon only where a quantity says so, so it can miss the decomposition that ends a real window. It assumes that by-products never return, so that an uphill cycle can run, that a dose of Si or B limits itself, and that just one layer of a compound film can react in a cycle, and mixes freely. It also assumes that H and a co-reactant's own species don't crowd the precursor's, though in DFT's layers they do. Many windows rest on that, so a note gives rev-vdW-DF2's value with shared crowding where it differs. Each cycle has its own list of steps, whose choice can change a carbon-bearing precursor's growth hundreds of times, and decide whether there is any. A full layer can jam, since a step's products need their whole size in it, which can give a false lack of growth. Growth can be very sensitive to those sizes: making one residue 7% smaller cut one cycle's a hundredfold, and giving fragments that differ only in H their own sizes, in place of one, moved some onsets by over 200 K, in several functionals alike. Growth counts as the film's where it's near its composition, the precursor doesn't go on depositing with its residues, and no one foreign solid stays favoured, with over one atom a nm² of its foreign elements on the face, through all the doses (in unlimited growth, the precursor's) of the last cycle, or of most of the last ones where they swing. One usually is after some dose, so a real film may be impure. Growth doesn't count as self-limited where a longer dose of the precursor, or of a co-reactant with Al or Zn, was found to raise the deposit steeply, to several layers. All four functionals put every checked deposition from a halide, a carbonyl or RuO4 too far uphill, by about half of its enthalpy's mean size, so a lack of growth, or etching, may be false even where they agree. This model missed our pass mark against published processes (70% of each outcome right, and temperatures within 50 K, better than guessing their median and 75% in order). So did an earlier version, whose cases guided its changes. It ran at its own doses, on flat faces, and is fitted to no case, but wasn't built blind to any. Growth counted, self-limited or not, at any temperature that the paper tried, unless one foreign solid stayed favoured. The figures are rev-vdW-DF2's. Its new cases are too few for a pass. Of 6 processes that grew the metal, it grew it in 3, but all of those are just old cases with one more dose. In 6 that grew an oxide or a nitride, it grew no metal, but nothing else either. For 7 precursors, its temperatures of decomposition were a mean 219 K from the published ones (42% of the absolute temperature; +162 K with its sign), or 120 K (23%; +40 K) if their carbon can become graphite, against 85 K for guessing their median. Many of the published ones are only upper bounds, and one is disputed. On the old cases, which are no test of the changes, it grew the metal in 19 of the 24 that did (RPBE in 4, and rev-vdW-DF2 in 2 if every adsorbate crowds every other), and wrongly in 3 of the 11 that didn't. It was off by 78 K (16%; +58 K) in 18 lowest reported temperatures of growth, against 47 K for guessing, and by 267 K (50%; +255 K) in 8 of decomposition, or 126 K (24%; +37 K) with graphite, against 86 K. Temperatures outside 50 to 650 °C count as those ends, and without graphite 9 of the 15 precursors didn't decompose below 650 °C. Most of the processes that grew the metal burn the ligands of Ru, Rh or Ir, and none confirms the model's growth from a chloride, or of a silicide or an aluminide. The model also missed our pass mark on published processes for Co, Cu, Ni, Pt, W and four nitrides, with no silicide or aluminide among them. They were listed beforehand, but the model was then changed after runs on closely related cycles, and a few weren't calculated. In rev-vdW-DF2 it grew the metal in 13 of 15 that did (7 if every adsorbate crowds every other, and 4 in RPBE), though two of those were only a Cu precursor's own decomposition. The count stayed at 13 until more of nitrogen's steps were added, which made it 14, but that came after these results had been seen, so the gain is no test. It grew the metal in just 2 of 12 more that had been set aside as poorer tests. It grew a conducting nitride in 2 of 10 that did, and only from 450 °C. Of 28 that gave an oxide, another nitride or nothing, it wrongly grew the conductor in 11 (4 with that crowding), and nothing in 14. With O₂ or O₃ as the only co-reactant, all 12 processes of Co, Cu, Ni and W really gave oxides, but it gave the metal in 7. It was off by a mean 122 K (23% of the absolute temperature; +89 K with its sign) in 11 lowest reported temperatures of growth, most of all on the nitrides, against 79 K for guessing their median. In 11 temperatures of decomposition, many only bounds and none on Cu or Ni, it was off by 264 K (51%; +264 K), or 135 K (26%; +84 K) with graphite, against 66 K. Those figures count as 650 °C the 2 that didn't grow below that, and the 7 that didn't decompose (1 with graphite)."], "members": [{"member": "NiSi(010)", "note": "Perhaps lower in rev-vdW-DF2, r²SCAN+rVV10, optB88-vdW and RPBE. With shared crowding, 348 K. Any metal from the precursor by itself grows at this compound face's rates, though it would soon cover the face, so such growth may be false. As the precursor lands, a ligand already lets go of much of its hold on the metal, so its binding includes that, and its first barriers aren't those of the whole molecule. Whether a search finds such a form is partly chance, and can make similar precursors' binding differ by over 2 eV. The precursor's carbon has no sink in the model's main runs, so any that stays shuts the face, and limits the growth by assumption. A lack of deposition by the precursor alone, or a window's upper end, is therefore no sign that it's stable. In the other limit, if its carbon can also become graphite with no barrier, which may be too easy, the precursor alone first goes on depositing at 175 °C in rev-vdW-DF2. Only bare C atoms and chains become graphite, so any other fragments can jam the face, and delay that by over 100 K. Near or below the simulated amounts of Ni*, DFT's layers rebuild the face or react, so their saturation is unsure, and a real face may go on reacting.", "rev-vdW-DF2": 323.0, "r²SCAN+rVV10": 323.0, "optB88-vdW": 323.0, "RPBE": 323.0}, {"member": "NiSi(111)", "note": "Perhaps lower in rev-vdW-DF2, r²SCAN+rVV10 and optB88-vdW. With shared crowding, 473 K. The precursor's carbon has no sink in the model's main runs, so any that stays shuts the face, and limits the growth by assumption. A lack of deposition by the precursor alone, or a window's upper end, is therefore no sign that it's stable. In the other limit, if its carbon can also become graphite with no barrier, which may be too easy, the precursor alone still stops up to 650 °C in rev-vdW-DF2. Other residues, or fragments that don't reach bare C, can still shut the face, so that is no sign of stability either.", "rev-vdW-DF2": 323.0, "r²SCAN+rVV10": 323.0, "optB88-vdW": 323.0, "RPBE": 448.0}, {"member": "NiSi₂(111)", "note": "Perhaps lower in rev-vdW-DF2, r²SCAN+rVV10, optB88-vdW and RPBE. With shared crowding, 448 K. Any metal from the precursor by itself grows at this compound face's rates, though it would soon cover the face, so such growth may be false. The precursor's carbon has no sink in the model's main runs, so any that stays shuts the face, and limits the growth by assumption. A lack of deposition by the precursor alone, or a window's upper end, is therefore no sign that it's stable. In the other limit, if its carbon can also become graphite with no barrier, which may be too easy, the precursor alone first goes on depositing at 550 °C in rev-vdW-DF2. Only bare C atoms and chains become graphite, so any other fragments can jam the face, and delay that by over 100 K. Near or below the simulated amounts of Ni*, DFT's layers rebuild the face or react, so their saturation is unsure, and a real face may go on reacting.", "rev-vdW-DF2": 323.0, "r²SCAN+rVV10": 323.0, "optB88-vdW": 323.0, "RPBE": 323.0}, {"member": "δ-Ni₂Si(100)", "note": "Perhaps lower in rev-vdW-DF2, r²SCAN+rVV10, optB88-vdW and RPBE. Any metal from the precursor by itself grows at this compound face's rates, though it would soon cover the face, so such growth may be false. As the precursor lands, a ligand already lets go of much of its hold on the metal, so its binding includes that, and its first barriers aren't those of the whole molecule. Whether a search finds such a form is partly chance, and can make similar precursors' binding differ by over 2 eV. The precursor's carbon has no sink in the model's main runs, so any that stays shuts the face, and limits the growth by assumption. A lack of deposition by the precursor alone, or a window's upper end, is therefore no sign that it's stable. In the other limit, if its carbon can also become graphite with no barrier, which may be too easy, the precursor alone first goes on depositing at 475 °C in rev-vdW-DF2. Only bare C atoms and chains become graphite, so any other fragments can jam the face, and delay that by over 100 K.", "rev-vdW-DF2": 323.0, "r²SCAN+rVV10": 323.0, "optB88-vdW": 323.0, "RPBE": 323.0}], "agreement": {"margin": 25.0, "all methods but RPBE": {"on_each_member's_sign": {"agree": 4, "disagree": 0}, "on_each_pair's_order": {"agree": 0, "disagree": 0, "too_close_to_tell": 6}}, "all methods": {"on_each_member's_sign": {"agree": 4, "disagree": 0}, "on_each_pair's_order": {"agree": 0, "disagree": 0, "too_close_to_tell": 6}}, "r²SCAN+rVV10 against rev-vdW-DF2": {"on_each_member's_sign": {"agree": 4, "disagree": 0}, "on_each_pair's_order": {"agree": 0, "disagree": 0, "too_close_to_tell": 6}, "mean_difference": 0.0, "mean_absolute_difference_as_percent_of_the_mean_size": 0.0, "mean_absolute_difference_in_changes_between_members_as_percent_of_their_mean_size": null}, "optB88-vdW against rev-vdW-DF2": {"on_each_member's_sign": {"agree": 4, "disagree": 0}, "on_each_pair's_order": {"agree": 0, "disagree": 0, "too_close_to_tell": 6}, "mean_difference": 0.0, "mean_absolute_difference_as_percent_of_the_mean_size": 0.0, "mean_absolute_difference_in_changes_between_members_as_percent_of_their_mean_size": null}, "RPBE against rev-vdW-DF2": {"on_each_member's_sign": {"agree": 4, "disagree": 0}, "on_each_pair's_order": {"agree": 0, "disagree": 0, "too_close_to_tell": 6}, "mean_difference": 31.2, "mean_absolute_difference_as_percent_of_the_mean_size": 9.7, "mean_absolute_difference_in_changes_between_members_as_percent_of_their_mean_size": null}}}, {"quantity": "the lowest temperature at which the precursor by itself goes on depositing if its carbon can also become graphite with no barrier, in K", "methods_and_checks": ["Our own mean-field simulations of thermal ALD on one face of the film, every 25 °C from 50 to 650 °C, with rate constants from plane-wave DFT: rev-vdW-DF2's structures and vibrations, and each functional's single points. Doses are 10 Pa of the precursor for 2 s and 100 Pa of each co-reactant for 10 s. optB88-vdW is close kin to rev-vdW-DF2, and RPBE has no dispersion, which can give a molecule a false barrier to landing. The model has only the film's own surface and buries free carbon only where a quantity says so, so it can miss the decomposition that ends a real window. It assumes that by-products never return, so that an uphill cycle can run, that a dose of Si or B limits itself, and that just one layer of a compound film can react in a cycle, and mixes freely. It also assumes that H and a co-reactant's own species don't crowd the precursor's, though in DFT's layers they do. Many windows rest on that, so a note gives rev-vdW-DF2's value with shared crowding where it differs. Each cycle has its own list of steps, whose choice can change a carbon-bearing precursor's growth hundreds of times, and decide whether there is any. A full layer can jam, since a step's products need their whole size in it, which can give a false lack of growth. Growth can be very sensitive to those sizes: making one residue 7% smaller cut one cycle's a hundredfold, and giving fragments that differ only in H their own sizes, in place of one, moved some onsets by over 200 K, in several functionals alike. Growth counts as the film's where it's near its composition, the precursor doesn't go on depositing with its residues, and no one foreign solid stays favoured, with over one atom a nm² of its foreign elements on the face, through all the doses (in unlimited growth, the precursor's) of the last cycle, or of most of the last ones where they swing. One usually is after some dose, so a real film may be impure. Growth doesn't count as self-limited where a longer dose of the precursor, or of a co-reactant with Al or Zn, was found to raise the deposit steeply, to several layers. All four functionals put every checked deposition from a halide, a carbonyl or RuO4 too far uphill, by about half of its enthalpy's mean size, so a lack of growth, or etching, may be false even where they agree. This model missed our pass mark against published processes (70% of each outcome right, and temperatures within 50 K, better than guessing their median and 75% in order). So did an earlier version, whose cases guided its changes. It ran at its own doses, on flat faces, and is fitted to no case, but wasn't built blind to any. Growth counted, self-limited or not, at any temperature that the paper tried, unless one foreign solid stayed favoured. The figures are rev-vdW-DF2's. Its new cases are too few for a pass. Of 6 processes that grew the metal, it grew it in 3, but all of those are just old cases with one more dose. In 6 that grew an oxide or a nitride, it grew no metal, but nothing else either. For 7 precursors, its temperatures of decomposition were a mean 219 K from the published ones (42% of the absolute temperature; +162 K with its sign), or 120 K (23%; +40 K) if their carbon can become graphite, against 85 K for guessing their median. Many of the published ones are only upper bounds, and one is disputed. On the old cases, which are no test of the changes, it grew the metal in 19 of the 24 that did (RPBE in 4, and rev-vdW-DF2 in 2 if every adsorbate crowds every other), and wrongly in 3 of the 11 that didn't. It was off by 78 K (16%; +58 K) in 18 lowest reported temperatures of growth, against 47 K for guessing, and by 267 K (50%; +255 K) in 8 of decomposition, or 126 K (24%; +37 K) with graphite, against 86 K. Temperatures outside 50 to 650 °C count as those ends, and without graphite 9 of the 15 precursors didn't decompose below 650 °C. Most of the processes that grew the metal burn the ligands of Ru, Rh or Ir, and none confirms the model's growth from a chloride, or of a silicide or an aluminide. The model also missed our pass mark on published processes for Co, Cu, Ni, Pt, W and four nitrides, with no silicide or aluminide among them. They were listed beforehand, but the model was then changed after runs on closely related cycles, and a few weren't calculated. In rev-vdW-DF2 it grew the metal in 13 of 15 that did (7 if every adsorbate crowds every other, and 4 in RPBE), though two of those were only a Cu precursor's own decomposition. The count stayed at 13 until more of nitrogen's steps were added, which made it 14, but that came after these results had been seen, so the gain is no test. It grew the metal in just 2 of 12 more that had been set aside as poorer tests. It grew a conducting nitride in 2 of 10 that did, and only from 450 °C. Of 28 that gave an oxide, another nitride or nothing, it wrongly grew the conductor in 11 (4 with that crowding), and nothing in 14. With O₂ or O₃ as the only co-reactant, all 12 processes of Co, Cu, Ni and W really gave oxides, but it gave the metal in 7. It was off by a mean 122 K (23% of the absolute temperature; +89 K with its sign) in 11 lowest reported temperatures of growth, most of all on the nitrides, against 79 K for guessing their median. In 11 temperatures of decomposition, many only bounds and none on Cu or Ni, it was off by 264 K (51%; +264 K), or 135 K (26%; +84 K) with graphite, against 66 K. Those figures count as 650 °C the 2 that didn't grow below that, and the 7 that didn't decompose (1 with graphite)."], "members": [{"member": "NiSi(010)", "note": "With shared crowding, 523 K. Any metal from the precursor by itself grows at this compound face's rates, though it would soon cover the face, so such growth may be false. As the precursor lands, a ligand already lets go of much of its hold on the metal, so its binding includes that, and its first barriers aren't those of the whole molecule. Whether a search finds such a form is partly chance, and can make similar precursors' binding differ by over 2 eV. The precursor's carbon has no sink in the model's main runs, so any that stays shuts the face, and limits the growth by assumption. A lack of deposition by the precursor alone, or a window's upper end, is therefore no sign that it's stable. In the other limit, if its carbon can also become graphite with no barrier, which may be too easy, the precursor alone first goes on depositing at 175 °C in rev-vdW-DF2. Only bare C atoms and chains become graphite, so any other fragments can jam the face, and delay that by over 100 K. Near or below the simulated amounts of Ni*, DFT's layers rebuild the face or react, so their saturation is unsure, and a real face may go on reacting.", "rev-vdW-DF2": 448.0, "r²SCAN+rVV10": 473.0, "optB88-vdW": 473.0, "RPBE": 498.0}, {"member": "NiSi(111)", "note": "No temperature can be given in rev-vdW-DF2, r²SCAN+rVV10 and optB88-vdW. With shared crowding, 923 K. The precursor's carbon has no sink in the model's main runs, so any that stays shuts the face, and limits the growth by assumption. A lack of deposition by the precursor alone, or a window's upper end, is therefore no sign that it's stable. In the other limit, if its carbon can also become graphite with no barrier, which may be too easy, the precursor alone still stops up to 650 °C in rev-vdW-DF2. Other residues, or fragments that don't reach bare C, can still shut the face, so that is no sign of stability either.", "RPBE": 923.0}, {"member": "NiSi₂(111)", "note": "No temperature can be given in RPBE. Any metal from the precursor by itself grows at this compound face's rates, though it would soon cover the face, so such growth may be false. The precursor's carbon has no sink in the model's main runs, so any that stays shuts the face, and limits the growth by assumption. A lack of deposition by the precursor alone, or a window's upper end, is therefore no sign that it's stable. In the other limit, if its carbon can also become graphite with no barrier, which may be too easy, the precursor alone first goes on depositing at 550 °C in rev-vdW-DF2. Only bare C atoms and chains become graphite, so any other fragments can jam the face, and delay that by over 100 K. Near or below the simulated amounts of Ni*, DFT's layers rebuild the face or react, so their saturation is unsure, and a real face may go on reacting.", "rev-vdW-DF2": 823.0, "r²SCAN+rVV10": 873.0, "optB88-vdW": 848.0}, {"member": "δ-Ni₂Si(100)", "note": "With shared crowding, 673 K. Any metal from the precursor by itself grows at this compound face's rates, though it would soon cover the face, so such growth may be false. As the precursor lands, a ligand already lets go of much of its hold on the metal, so its binding includes that, and its first barriers aren't those of the whole molecule. Whether a search finds such a form is partly chance, and can make similar precursors' binding differ by over 2 eV. The precursor's carbon has no sink in the model's main runs, so any that stays shuts the face, and limits the growth by assumption. A lack of deposition by the precursor alone, or a window's upper end, is therefore no sign that it's stable. In the other limit, if its carbon can also become graphite with no barrier, which may be too easy, the precursor alone first goes on depositing at 475 °C in rev-vdW-DF2. Only bare C atoms and chains become graphite, so any other fragments can jam the face, and delay that by over 100 K.", "rev-vdW-DF2": 748.0, "r²SCAN+rVV10": 773.0, "optB88-vdW": 748.0, "RPBE": 748.0}], "agreement": {"margin": 25.0, "all methods but RPBE": {"on_each_member's_sign": {"agree": 3, "disagree": 0}, "on_each_pair's_order": {"agree": 3, "disagree": 0}}, "all methods": {"on_each_member's_sign": {"agree": 3, "disagree": 0}, "on_each_pair's_order": {"agree": 3, "disagree": 0}}, "r²SCAN+rVV10 against rev-vdW-DF2": {"on_each_member's_sign": {"agree": 3, "disagree": 0}, "on_each_pair's_order": {"agree": 3, "disagree": 0}, "mean_difference": 33.3, "mean_absolute_difference_as_percent_of_the_mean_size": 5.0, "mean_absolute_difference_in_changes_between_members_as_percent_of_their_mean_size": 6.7}, "optB88-vdW against rev-vdW-DF2": {"on_each_member's_sign": {"agree": 3, "disagree": 0}, "on_each_pair's_order": {"agree": 3, "disagree": 0}, "mean_difference": 16.7, "mean_absolute_difference_as_percent_of_the_mean_size": 2.5, "mean_absolute_difference_in_changes_between_members_as_percent_of_their_mean_size": 6.7}, "RPBE against rev-vdW-DF2": {"on_each_member's_sign": {"agree": 2, "disagree": 0}, "on_each_pair's_order": {"agree": 1, "disagree": 0}, "mean_difference": 25.0, "mean_absolute_difference_as_percent_of_the_mean_size": 4.2, "mean_absolute_difference_in_changes_between_members_as_percent_of_their_mean_size": 16.7}}}, {"quantity": "the width of the film's window of self-limited growth up to 400 °C, in K (25 for each temperature in it)", "methods_and_checks": ["Our own mean-field simulations of thermal ALD on one face of the film, every 25 °C from 50 to 650 °C, with rate constants from plane-wave DFT: rev-vdW-DF2's structures and vibrations, and each functional's single points. Doses are 10 Pa of the precursor for 2 s and 100 Pa of each co-reactant for 10 s. optB88-vdW is close kin to rev-vdW-DF2, and RPBE has no dispersion, which can give a molecule a false barrier to landing. The model has only the film's own surface and buries free carbon only where a quantity says so, so it can miss the decomposition that ends a real window. It assumes that by-products never return, so that an uphill cycle can run, that a dose of Si or B limits itself, and that just one layer of a compound film can react in a cycle, and mixes freely. It also assumes that H and a co-reactant's own species don't crowd the precursor's, though in DFT's layers they do. Many windows rest on that, so a note gives rev-vdW-DF2's value with shared crowding where it differs. Each cycle has its own list of steps, whose choice can change a carbon-bearing precursor's growth hundreds of times, and decide whether there is any. A full layer can jam, since a step's products need their whole size in it, which can give a false lack of growth. Growth can be very sensitive to those sizes: making one residue 7% smaller cut one cycle's a hundredfold, and giving fragments that differ only in H their own sizes, in place of one, moved some onsets by over 200 K, in several functionals alike. Growth counts as the film's where it's near its composition, the precursor doesn't go on depositing with its residues, and no one foreign solid stays favoured, with over one atom a nm² of its foreign elements on the face, through all the doses (in unlimited growth, the precursor's) of the last cycle, or of most of the last ones where they swing. One usually is after some dose, so a real film may be impure. Growth doesn't count as self-limited where a longer dose of the precursor, or of a co-reactant with Al or Zn, was found to raise the deposit steeply, to several layers. All four functionals put every checked deposition from a halide, a carbonyl or RuO4 too far uphill, by about half of its enthalpy's mean size, so a lack of growth, or etching, may be false even where they agree. This model missed our pass mark against published processes (70% of each outcome right, and temperatures within 50 K, better than guessing their median and 75% in order). So did an earlier version, whose cases guided its changes. It ran at its own doses, on flat faces, and is fitted to no case, but wasn't built blind to any. Growth counted, self-limited or not, at any temperature that the paper tried, unless one foreign solid stayed favoured. The figures are rev-vdW-DF2's. Its new cases are too few for a pass. Of 6 processes that grew the metal, it grew it in 3, but all of those are just old cases with one more dose. In 6 that grew an oxide or a nitride, it grew no metal, but nothing else either. For 7 precursors, its temperatures of decomposition were a mean 219 K from the published ones (42% of the absolute temperature; +162 K with its sign), or 120 K (23%; +40 K) if their carbon can become graphite, against 85 K for guessing their median. Many of the published ones are only upper bounds, and one is disputed. On the old cases, which are no test of the changes, it grew the metal in 19 of the 24 that did (RPBE in 4, and rev-vdW-DF2 in 2 if every adsorbate crowds every other), and wrongly in 3 of the 11 that didn't. It was off by 78 K (16%; +58 K) in 18 lowest reported temperatures of growth, against 47 K for guessing, and by 267 K (50%; +255 K) in 8 of decomposition, or 126 K (24%; +37 K) with graphite, against 86 K. Temperatures outside 50 to 650 °C count as those ends, and without graphite 9 of the 15 precursors didn't decompose below 650 °C. Most of the processes that grew the metal burn the ligands of Ru, Rh or Ir, and none confirms the model's growth from a chloride, or of a silicide or an aluminide. The model also missed our pass mark on published processes for Co, Cu, Ni, Pt, W and four nitrides, with no silicide or aluminide among them. They were listed beforehand, but the model was then changed after runs on closely related cycles, and a few weren't calculated. In rev-vdW-DF2 it grew the metal in 13 of 15 that did (7 if every adsorbate crowds every other, and 4 in RPBE), though two of those were only a Cu precursor's own decomposition. The count stayed at 13 until more of nitrogen's steps were added, which made it 14, but that came after these results had been seen, so the gain is no test. It grew the metal in just 2 of 12 more that had been set aside as poorer tests. It grew a conducting nitride in 2 of 10 that did, and only from 450 °C. Of 28 that gave an oxide, another nitride or nothing, it wrongly grew the conductor in 11 (4 with that crowding), and nothing in 14. With O₂ or O₃ as the only co-reactant, all 12 processes of Co, Cu, Ni and W really gave oxides, but it gave the metal in 7. It was off by a mean 122 K (23% of the absolute temperature; +89 K with its sign) in 11 lowest reported temperatures of growth, most of all on the nitrides, against 79 K for guessing their median. In 11 temperatures of decomposition, many only bounds and none on Cu or Ni, it was off by 264 K (51%; +264 K), or 135 K (26%; +84 K) with graphite, against 66 K. Those figures count as 650 °C the 2 that didn't grow below that, and the 7 that didn't decompose (1 with graphite)."], "members": [{"member": "NiSi(010)", "note": "Any metal from the precursor by itself grows at this compound face's rates, though it would soon cover the face, so such growth may be false. As the precursor lands, a ligand already lets go of much of its hold on the metal, so its binding includes that, and its first barriers aren't those of the whole molecule. Whether a search finds such a form is partly chance, and can make similar precursors' binding differ by over 2 eV. The precursor's carbon has no sink in the model's main runs, so any that stays shuts the face, and limits the growth by assumption. A lack of deposition by the precursor alone, or a window's upper end, is therefore no sign that it's stable. In the other limit, if its carbon can also become graphite with no barrier, which may be too easy, the precursor alone first goes on depositing at 175 °C in rev-vdW-DF2. Only bare C atoms and chains become graphite, so any other fragments can jam the face, and delay that by over 100 K. Growth counts as self-limited at 500 to 575 °C in r²SCAN+rVV10; 500 °C in optB88-vdW, though it's unlimited at a lower temperature. Only thresholds tell the two apart, so it may still rise in step with the dose. Growth counts as self-limited at 350 °C in optB88-vdW, but may not be saturated, since at up to 100 K less the deposit rises steeply with a longer dose. Near or below the simulated amounts of Ni*, DFT's layers rebuild the face or react, so their saturation is unsure, and a real face may go on reacting.", "rev-vdW-DF2": 0.0, "r²SCAN+rVV10": 0.0, "optB88-vdW": 0.0, "RPBE": 0.0}, {"member": "NiSi(111)", "note": "The precursor's carbon has no sink in the model's main runs, so any that stays shuts the face, and limits the growth by assumption. A lack of deposition by the precursor alone, or a window's upper end, is therefore no sign that it's stable. In the other limit, if its carbon can also become graphite with no barrier, which may be too easy, the precursor alone still stops up to 650 °C in rev-vdW-DF2. Other residues, or fragments that don't reach bare C, can still shut the face, so that is no sign of stability either. ", "rev-vdW-DF2": 0.0, "r²SCAN+rVV10": 0.0, "optB88-vdW": 0.0, "RPBE": 0.0}, {"member": "NiSi₂(111)", "note": "Any metal from the precursor by itself grows at this compound face's rates, though it would soon cover the face, so such growth may be false. The precursor's carbon has no sink in the model's main runs, so any that stays shuts the face, and limits the growth by assumption. A lack of deposition by the precursor alone, or a window's upper end, is therefore no sign that it's stable. In the other limit, if its carbon can also become graphite with no barrier, which may be too easy, the precursor alone first goes on depositing at 550 °C in rev-vdW-DF2. Only bare C atoms and chains become graphite, so any other fragments can jam the face, and delay that by over 100 K. Near or below the simulated amounts of Ni*, DFT's layers rebuild the face or react, so their saturation is unsure, and a real face may go on reacting.", "rev-vdW-DF2": 0.0, "r²SCAN+rVV10": 0.0, "optB88-vdW": 0.0, "RPBE": 0.0}, {"member": "δ-Ni₂Si(100)", "note": "With shared crowding, 0 K. At 275 °C rev-vdW-DF2 favours solid C after Ni(CH2CHCH2)Cp, by 1.60 eV an atom; and C after SiCl4, by 1.66 eV an atom. The model keeps such atoms on top, for another dose to remove, so a real film may be less pure, or that solid. Any metal from the precursor by itself grows at this compound face's rates, though it would soon cover the face, so such growth may be false. As the precursor lands, a ligand already lets go of much of its hold on the metal, so its binding includes that, and its first barriers aren't those of the whole molecule. Whether a search finds such a form is partly chance, and can make similar precursors' binding differ by over 2 eV. The precursor's carbon has no sink in the model's main runs, so any that stays shuts the face, and limits the growth by assumption. A lack of deposition by the precursor alone, or a window's upper end, is therefore no sign that it's stable. In the other limit, if its carbon can also become graphite with no barrier, which may be too easy, the precursor alone first goes on depositing at 475 °C in rev-vdW-DF2. Only bare C atoms and chains become graphite, so any other fragments can jam the face, and delay that by over 100 K. In rev-vdW-DF2 at 150 and 225 to 400 °C a dose converts or removes nearly all of the main solid in the one layer within reach, so with a deeper reach it might go on.", "rev-vdW-DF2": 275.0, "r²SCAN+rVV10": 175.0, "optB88-vdW": 250.0, "RPBE": 0.0}], "agreement": {"margin": 25.0, "all methods but RPBE": {"on_each_member's_sign": {"agree": 1, "disagree": 0, "too_close_to_tell": 3}, "on_each_pair's_order": {"agree": 3, "disagree": 0, "too_close_to_tell": 3}}, "all methods": {"on_each_member's_sign": {"agree": 0, "disagree": 0, "too_close_to_tell": 4}, "on_each_pair's_order": {"agree": 0, "disagree": 0, "too_close_to_tell": 6}}, "r²SCAN+rVV10 against rev-vdW-DF2": {"on_each_member's_sign": {"agree": 1, "disagree": 0, "too_close_to_tell": 3}, "on_each_pair's_order": {"agree": 3, "disagree": 0, "too_close_to_tell": 3}, "mean_difference": -25.0, "mean_absolute_difference_as_percent_of_the_mean_size": 36.4, "mean_absolute_difference_in_changes_between_members_as_percent_of_their_mean_size": 36.4}, "optB88-vdW against rev-vdW-DF2": {"on_each_member's_sign": {"agree": 1, "disagree": 0, "too_close_to_tell": 3}, "on_each_pair's_order": {"agree": 3, "disagree": 0, "too_close_to_tell": 3}, "mean_difference": -6.25, "mean_absolute_difference_as_percent_of_the_mean_size": 9.1, "mean_absolute_difference_in_changes_between_members_as_percent_of_their_mean_size": 9.1}, "RPBE against rev-vdW-DF2": {"on_each_member's_sign": {"agree": 0, "disagree": 0, "too_close_to_tell": 4}, "on_each_pair's_order": {"agree": 0, "disagree": 0, "too_close_to_tell": 6}, "mean_difference": -68.8, "mean_absolute_difference_as_percent_of_the_mean_size": 100.0, "mean_absolute_difference_in_changes_between_members_as_percent_of_their_mean_size": 100.0}}}]}